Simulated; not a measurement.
{"series": "Adsorption of NHx on amorphous Ta₂O₅ with 4.7 OH per nm²", "what_changes": "the number of H", "about": "These values are gathered from the members' own records, and the series may have further members that aren't given here. A pair of members is compared in the methods that have both. The methods disagree on it if two put it in opposite orders, each by more than any stated margin, and it's otherwise too close to tell if one is within that margin. Signs are counted likewise. A percentage is null where the mean size is within the margin. Agreement between methods doesn't show that they're right.", "quantities": [{"quantity": "adsorption energy, in eV", "methods_and_checks": ["Plane-wave PAW DFT, with one adsorbate in a periodic slab's cell. A learned potential proposed the poses, r²SCAN+rVV10 relaxed the best, and the other functionals took its lowest structure, which they relaxed again on metals and left as it was elsewhere, so another form may be lower in them. Each value is for the lowest structure found in which the adsorbate stays whole, counted from the clean slab and the free adsorbate, and is negative for binding. A member that reacted in every start, or in effect in its lowest structure, is missing. Reactions weren't searched for and no barrier was calculated, so a member with no remark on a lower product may be only metastable too. Members can also differ in their cell, as each one's coverage shows, and unlike surfaces in their slab's thickness and in how fully they're ended."], "members": [{"member": "N", "note": "0.8 per nm²; N bonded to the surface's Ta at 2.00 Å, with 1 Ta–O bond of the slab opened, reaching below the outermost atoms; counted from a metastable form of the clean slab; its class is unchecked against measurements", "r²SCAN+rVV10": -1.52, "rev-vdW-DF2": -1.89, "RPBE-D3": -1.73, "HSE06-D3": -1.6, "ωB97M-V": -1.38}, {"member": "NH2", "note": "0.8 per nm²; N bonded to the surface's Ta at 2.28 Å, hydrogen-bonded, reaching below the outermost atoms; counted from a metastable form of the clean slab; the search also met a lower product of a reaction, at -0.98 eV in r²SCAN+rVV10; its class is unchecked against measurements", "r²SCAN+rVV10": -0.95, "rev-vdW-DF2": -0.95, "RPBE-D3": -0.9, "HSE06-D3": -0.83, "ωB97M-V": -0.85}, {"member": "NH3", "note": "0.8 per nm²; N bonded to the surface's Ta at 2.36 Å, reaching below the outermost atoms; counted from a metastable form of the clean slab; its class is unchecked against measurements", "r²SCAN+rVV10": -1.12, "rev-vdW-DF2": -1.01, "RPBE-D3": -0.96, "HSE06-D3": -1.12, "ωB97M-V": -1.13}], "agreement": {"margin": 0.05, "all methods": {"on_each_member's_sign": {"agree": 3, "disagree": 0}, "on_each_pair's_order": {"agree": 3, "disagree": 0}}, "rev-vdW-DF2 against r²SCAN+rVV10": {"on_each_member's_sign": {"agree": 3, "disagree": 0}, "on_each_pair's_order": {"agree": 3, "disagree": 0}, "mean_difference": -0.0867, "mean_absolute_difference_as_percent_of_the_mean_size": 13.4, "mean_absolute_difference_in_changes_between_members_as_percent_of_their_mean_size": 84.2}, "RPBE-D3 against r²SCAN+rVV10": {"on_each_member's_sign": {"agree": 3, "disagree": 0}, "on_each_pair's_order": {"agree": 3, "disagree": 0}, "mean_difference": 0.0, "mean_absolute_difference_as_percent_of_the_mean_size": 11.7, "mean_absolute_difference_in_changes_between_members_as_percent_of_their_mean_size": 64.9}, "HSE06-D3 against r²SCAN+rVV10": {"on_each_member's_sign": {"agree": 3, "disagree": 0}, "on_each_pair's_order": {"agree": 3, "disagree": 0}, "mean_difference": 0.0133, "mean_absolute_difference_as_percent_of_the_mean_size": 5.6, "mean_absolute_difference_in_changes_between_members_as_percent_of_their_mean_size": 35.1}, "ωB97M-V against r²SCAN+rVV10": {"on_each_member's_sign": {"agree": 3, "disagree": 0}, "on_each_pair's_order": {"agree": 3, "disagree": 0}, "mean_difference": 0.0767, "mean_absolute_difference_as_percent_of_the_mean_size": 7.0, "mean_absolute_difference_in_changes_between_members_as_percent_of_their_mean_size": 26.3}}}]}